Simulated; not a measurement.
{"material": "P4₁2₁2 TeO₂(110) on Fm-3m PbSe(111)", "family": "junctions of semiconductors and insulators", "design": {"substrate": "PbSe", "film": "TeO2", "fit": 1}, "method": "One abrupt interface between two stoichiometric slabs in vacuum, at 0 K, with the film strained to the substrate. Indices are on the axes of each space group's standard setting. Each crystal was relaxed beforehand in r²SCAN+rVV10 in VASP. The learned potential PET-MAD ranked its faces and endings, and with D3 chose the arrangement, and but for magnetic metals and some other magnets set the film's thinning and inner displacements and each slab's far face, which DFT holds as they are. r²SCAN+rVV10 in our DFT code (PAW, 480 eV, dipole correction) relaxed up to 6 Å on each side of the interface, and the same atoms of each slab alone, for up to three pairs of endings. The values are those of the pair with the highest work of separation less the cost of its two cuts, which is the potential's less what the bare slabs gain in DFT. Band edges are those of the unstrained bulk crystals in HSE06, plus any spin–orbit shift, lined up by the atoms' potentials in each slab's middle, and followed to the interface along any field there. The spin–orbit shifts of PbSe are HSE06's own, on that build. They're how far the whole zone's edges move, against the mean potential, when the coupling is turned on. The spin–orbit shifts of TeO₂ are from r²SCAN in VASP.", "check_against_measurements": {"summary": "The valence offsets were compared with published measurements on 103 pairs, whatever face was measured, and the conduction offsets on 40, many of them derived from measured gaps. They were 0.91 and 0.93 eV off (root mean square). Half of the valence offsets were within 0.38 eV, but 19 missed by over 1 eV, and the worst by 3.9 eV. Sorted afterwards, those with a face that is said to be made neutral by a partly filled plane, or with a warning of a field, did no better than predicting no change, and those with a gap of over 6 eV were about 1.2 eV off. The work and the dipole are unchecked. About a fifth of the library was added after this comparison: most of its magnets, ordered alloys and semimetals, every crystal of over 24 atoms, and those with Pr, Nd or a noble gas.", "properties": {"valence offset": {"bar": "missed, with a mean error in a change of 0.92 eV, against a bar of 0.35 and 1.76 for predicting no change", "least_change_taken_as_resolved": "0.95 eV"}, "conduction offset": {"bar": "missed, with a mean error in a change of 0.70 eV, against a bar of 0.35 and 1.42 for predicting no change", "least_change_taken_as_resolved": "0.95 eV"}}}, "known_limit": "Our DFT code often warns that a k-mesh, which is shifted off Γ, lacks the crystal's symmetry. For 107 bulk crystals with that warning, the HSE06 gaps were within 0.1 eV of VASP's. Its effect on the slabs is untested.", "warnings": ["Nothing tests how far the two crystals would react in time, or whether this interface could be grown. Other faces, endings or oxygen contents can give very different values."], "caution": "Some of these results are doubtful; see the notes after them.", "substrate": {"formula": "PbSe", "space_group": "Fm-3m", "lattice_lengths_A": [6.145, 6.145, 6.145], "face": "(111)", "cells_in_the_ending": 2, "outer_planes_before_relaxing": "Pb, Se₂ at 1.8 Å", "on_the_relaxed_bare_face": "each element's outermost atom lies at a depth of 0.0 Å for Pb and 1.4 Å for Se", "hse06_gap_eV": 0.15, "r2scan_rvv10_gap_without_spin_orbit_coupling_eV": 0.57, "spin_orbit_coupling_included": true, "bare_ionisation_energy_eV": 3.99, "bare_electron_affinity_eV": 3.84}, "film": {"formula": "TeO2", "space_group": "P4_12_12", "lattice_lengths_A": [4.776, 4.776, 7.6], "face": "(110)", "cells_in_the_ending": 1, "outer_planes_before_relaxing": "O, Te₂ at 0.5 Å, O at 0.8 Å, O₂ at 1.7 Å (the cut goes through a plane of TeO₂, and leaves it partly filled, with O)", "on_the_relaxed_bare_face": "each element's outermost atom lies at a depth of 0.0 Å for O and 0.8 Å for Te", "note": "The lattice lengths are the unstrained crystal's, and the bare levels the strained film's.", "hse06_gap_eV": 4.12, "r2scan_rvv10_gap_without_spin_orbit_coupling_eV": 3.46, "spin_orbit_coupling_included": true, "bare_ionisation_energy_eV": 6.55, "bare_electron_affinity_eV": 2.43}, "fit": "2 cells of TeO₂(110) on 6 of PbSe(111), with [001] along [11-2], in 98.1 Å² and 228 atoms; the film is strained by −1.0% and −3.5% in the plane and −0.1% along its normal", "values": {"valence_offset_eV": -2.72, "conduction_offset_eV": 1.24, "work_of_separation_J_per_m2": 0.69, "shortest_distance_across_A": 2.33, "interface_dipole_eV": -0.16, "alignment": "straddling (type I), with the lower conduction edge in PbSe and the higher valence edge in PbSe"}, "standard_errors": {}, "definitions": {"valence_offset_eV": "The film's valence edge less the substrate's.", "conduction_offset_eV": "The film's conduction edge less the substrate's.", "work_of_separation_J_per_m2": "The energy to part the interface into two relaxed slabs, with the film still strained.", "shortest_distance_across_A": "The shortest distance between an atom of the substrate and one of the film.", "interface_dipole_eV": "How far joining raises the film's levels against the substrate's, from where a common vacuum level puts them."}, "search": ["the learned potential PET-MAD, with D3's dispersion, relaxed 32 placings of 2 pairs of endings, and has a work of separation of 0.70 J/m² for this one", "PbSe(111) is made neutral by a partly filled outer plane, and ends, before relaxing and in 2 cells of its face, in Pb, Se₂ at 1.8 Å", "TeO₂ ends, before relaxing and in one cell of its face, in O, Te₂ at 0.5 Å, O at 0.8 Å, O₂ at 1.7 Å (the cut goes through a plane of TeO₂, and leaves it partly filled, with O)", "TeO₂ is chiral, and the search may have laid it in either hand"], "other_endings": ["in the same DFT with TeO₂ ending in Te₂, O₂ at 0.4 Å, O₂ at 1.3 Å, O₂ at 2.0 Å (the cut goes through a plane of Te₄, and leaves it partly filled, with Te₂), which ranks 0.06 J/m² behind: valence offset −2.08 eV, conduction offset +1.89 eV, dipole +0.07 eV and work of separation 0.55 J/m², with a bare ionisation energy of 6.14 eV for TeO₂ and O–Pb nearest across (its joined cell's furthest atom, of Pb, moved 3.29 Å; less sure, for a field in a slab, next to no gap in the joined cell, a rearranged joined cell and a rearranged bare slab)"], "bonding": "shortest distance across 2.33 Å (O–Pb, the film's atom first); contacts within 1.17 times their covalent radii and 0.7 Å of both atoms' shortest: O–Pb 3.1 per nm² at 2.33–2.46 Å, Te–Se 4.1 per nm² at 2.75–2.96 Å", "structure": {"cell_A": [[-6.518, -3.763, 0.0], [6.518, -11.289, 0.0], [0.0, 0.0, 60.48]], "symbols": "Pb Se Se Pb Pb Se Se Pb Pb Se Se Pb Pb Se Se Pb Pb Se Se Pb Pb Se Se Pb Pb Se Se Pb Pb Se Se Pb Pb Se Se Pb Pb Se Se Pb Pb Se Se Pb Pb Se Se Pb Pb Se Se Pb Pb Se Se Pb Pb Se Se Pb Pb Se Se Pb Pb Se Se Pb Pb Se Se Pb Pb Se Se Pb Pb Se Se Pb Pb Se Se Pb O Te Te O O O O O O O Te Te Te Te O O O O O O O O Te Te Te Te O O O O O O O O Te Te Te Te O O O O O O O O Te Te Te Te O O O O O O O O Te Te Te Te O O O O O O O Te Te O O Te Te O O O O O O O Te Te Te Te O O O O O O O O Te Te Te Te O O O O O O O O Te Te Te Te O O O O O O O O Te Te Te Te O O O O O O O O Te Te Te Te O O O O O O O Te Te O", "substrate_atoms": 84, "positions_from_the_learned_potential_A": [[2.07, -8.84, 7.29], [0.06, -9.99, 8.79], [2.08, -6.32, 8.67], [4.33, -7.54, 10.61], [-0.06, -7.55, 10.47], [2.23, -8.75, 12.36], [-2.22, -8.81, 12.29], [-0.0, -10.03, 14.1], [2.17, -6.27, 14.1], [4.35, -7.53, 15.88], [-0.0, -7.53, 15.88], [2.17, -8.78, 17.65], [-2.17, -8.78, 17.65], [-0.0, -10.03, 19.43], [2.17, -6.27, 19.43], [4.35, -7.53, 21.2], [-0.0, -7.53, 21.2], [2.17, -8.78, 22.97], [-2.17, -8.78, 22.97], [-0.0, -10.03, 24.75], [2.17, -6.27, 24.75], [-2.14, -11.28, 26.41], [0.04, -7.57, 26.4], [2.14, -8.62, 28.42], [-2.16, -8.83, 28.29], [0.1, -9.81, 30.08], [2.16, -6.03, 29.94], [-1.43, -8.5, 32.22], [-0.1, -5.08, 7.29], [-2.11, -6.23, 8.79], [-0.09, -2.56, 8.67], [2.16, -3.78, 10.61], [-2.23, -3.79, 10.47], [0.05, -4.98, 12.36], [-4.4, -5.05, 12.29], [-2.17, -6.27, 14.1], [-0.0, -2.51, 14.1], [2.17, -3.76, 15.88], [-2.17, -3.76, 15.88], [-0.0, -5.02, 17.65], [-4.35, -5.02, 17.65], [-2.17, -6.27, 19.43], [-0.0, -2.51, 19.43], [2.17, -3.76, 21.2], [-2.17, -3.76, 21.2], [-0.0, -5.02, 22.97], [-4.35, -5.02, 22.97], [-2.17, -6.27, 24.75], [-0.0, -2.51, 24.75], [2.14, -3.75, 26.46], [-2.21, -3.74, 26.46], [-0.04, -5.17, 28.31], [-4.36, -5.06, 28.33], [-2.2, -6.42, 30.12], [0.0, -2.73, 29.92], [-2.5, -4.22, 32.08], [-2.28, -1.32, 7.29], [2.24, -13.75, 8.79], [4.26, -10.09, 8.67], [-0.01, -0.01, 10.61], [2.11, -11.32, 10.47], [4.4, -12.51, 12.36], [-0.05, -12.57, 12.29], [2.17, -13.8, 14.1], [4.35, -10.03, 14.1], [-0.0, -0.0, 15.88], [2.17, -11.29, 15.88], [-2.17, -1.25, 17.65], [-0.0, -12.54, 17.65], [2.17, -13.8, 19.43], [4.35, -10.03, 19.43], [-0.0, -0.0, 21.2], [2.17, -11.29, 21.2], [-2.17, -1.25, 22.97], [-0.0, -12.54, 22.97], [-4.35, -2.51, 24.75], [4.35, -10.03, 24.75], [0.02, -15.01, 26.51], [2.17, -11.31, 26.54], [4.2, -12.59, 28.26], [0.02, -12.55, 28.34], [2.13, -13.79, 29.98], [4.26, -10.1, 30.13], [2.2, -11.51, 31.9], [3.75, -11.99, 53.19], [2.41, -11.04, 52.46], [-1.58, -8.77, 52.35], [1.14, -12.55, 52.17], [-0.11, -8.87, 51.22], [-6.17, -3.83, 51.27], [4.74, -8.94, 50.43], [2.74, -11.12, 50.56], [2.12, -8.58, 49.75], [4.95, -11.57, 49.35], [3.69, -9.92, 49.28], [0.37, -8.21, 49.16], [0.28, -0.6, 49.19], [0.31, -11.92, 49.04], [0.91, -13.9, 48.81], [-0.27, -9.95, 48.67], [1.75, -11.64, 47.8], [-1.09, -12.3, 47.81], [-0.13, -0.58, 47.08], [1.03, -8.27, 47.18], [3.91, -11.38, 46.14], [3.41, -8.79, 46.17], [2.03, -7.26, 45.92], [2.06, -11.08, 45.78], [-1.26, -12.86, 45.79], [-1.22, -9.14, 45.63], [-0.63, -11.12, 45.36], [1.43, -12.81, 45.35], [0.23, -8.82, 44.44], [-5.95, -3.84, 44.46], [4.72, -9.07, 43.75], [2.57, -11.08, 43.73], [2.28, -8.55, 42.76], [5.04, -11.61, 42.8], [3.66, -10.08, 42.54], [0.43, -8.26, 42.41], [-6.15, -4.39, 42.42], [0.41, -11.97, 42.26], [1.0, -13.94, 41.99], [-0.2, -9.99, 41.97], [1.86, -11.64, 41.07], [-1.06, -12.31, 41.08], [-0.17, -0.6, 40.38], [0.94, -8.26, 40.36], [3.91, -11.38, 39.39], [3.41, -8.79, 39.43], [2.03, -7.26, 39.17], [2.06, -11.08, 39.04], [-1.26, -12.86, 39.05], [-1.22, -9.14, 38.88], [-0.63, -11.12, 38.62], [1.43, -12.81, 38.6], [0.19, -8.8, 37.63], [-5.95, -3.94, 37.8], [4.55, -8.94, 37.03], [2.56, -11.08, 36.99], [2.17, -8.55, 35.81], [5.07, -11.51, 36.35], [3.67, -10.08, 35.8], [0.33, -8.19, 35.6], [-6.2, -4.29, 35.71], [0.43, -11.8, 35.6], [1.1, -13.84, 35.61], [-0.35, -9.91, 35.19], [1.72, -11.55, 34.3], [-1.07, -12.29, 34.45], [6.05, -11.33, 33.87], [0.67, -8.16, 33.46], [3.41, -9.29, 33.08], [2.29, -7.62, 32.44], [-1.27, -12.64, 32.48], [-2.04, -10.97, 32.06], [0.49, -6.35, 53.19], [-0.85, -5.39, 52.46], [-4.84, -3.13, 52.35], [-2.12, -6.9, 52.17], [-3.37, -3.23, 51.22], [-2.91, -9.48, 51.27], [1.48, -3.3, 50.43], [-0.52, -5.48, 50.56], [-1.14, -2.94, 49.75], [1.69, -5.93, 49.35], [0.43, -4.27, 49.28], [-2.89, -2.57, 49.16], [3.53, -6.24, 49.19], [-2.95, -6.27, 49.04], [-2.35, -8.26, 48.81], [-3.53, -4.3, 48.67], [-1.51, -5.99, 47.8], [-4.35, -6.66, 47.81], [3.13, -6.23, 47.08], [-2.23, -2.63, 47.18], [0.65, -5.73, 46.14], [0.16, -3.14, 46.17], [-1.22, -1.62, 45.92], [-1.2, -5.44, 45.78], [-4.52, -7.21, 45.79], [-4.48, -3.5, 45.63], [-3.89, -5.48, 45.36], [-1.83, -7.17, 45.35], [-3.03, -3.18, 44.44], [-2.69, -9.49, 44.46], [1.46, -3.43, 43.75], [-0.69, -5.43, 43.73], [-0.98, -2.91, 42.76], [1.78, -5.96, 42.8], [0.4, -4.44, 42.54], [-2.83, -2.61, 42.41], [-2.89, -10.03, 42.42], [-2.85, -6.32, 42.26], [-2.26, -8.3, 41.99], [-3.45, -4.35, 41.97], [-1.4, -6.0, 41.07], [-4.32, -6.66, 41.08], [3.09, -6.25, 40.38], [-2.32, -2.61, 40.36], [0.65, -5.73, 39.39], [0.16, -3.14, 39.43], [-1.22, -1.62, 39.17], [-1.2, -5.44, 39.04], [-4.52, -7.21, 39.05], [-4.48, -3.5, 38.88], [-3.89, -5.48, 38.62], [-1.83, -7.17, 38.6], [-3.16, -3.25, 37.46], [-2.64, -9.5, 37.66], [1.34, -3.3, 36.96], [-0.77, -5.38, 36.96], [-1.07, -2.82, 35.82], [1.73, -5.89, 36.24], [0.34, -4.39, 35.78], [-2.95, -2.52, 35.64], [3.51, -6.25, 35.68], [-2.93, -6.27, 35.16], [-2.42, -8.26, 35.17], [-3.31, -4.12, 34.7], [-1.84, -6.13, 33.65], [-4.53, -6.76, 34.23], [2.61, -6.21, 33.66], [-2.5, -1.52, 32.7], [-0.18, -2.78, 32.95], [-0.75, -1.01, 32.23], [1.61, -3.13, 32.15], [-4.69, -5.03, 32.09]], "relaxed_positions_A": [[2.07, -8.84, 7.29], [0.06, -9.99, 8.79], [2.08, -6.32, 8.67], [4.33, -7.54, 10.61], [-0.06, -7.55, 10.47], [2.23, -8.75, 12.36], [-2.22, -8.81, 12.29], [0.0, -10.03, 14.1], [2.17, -6.27, 14.1], [4.35, -7.53, 15.88], [0.0, -7.53, 15.88], [2.17, -8.78, 17.65], [-2.17, -8.78, 17.65], [0.0, -10.03, 19.43], [2.17, -6.27, 19.43], [4.35, -7.53, 21.2], [0.0, -7.53, 21.2], [2.17, -8.78, 22.97], [-2.17, -8.78, 22.97], [0.0, -10.03, 24.75], [2.17, -6.27, 24.75], [-2.14, -11.29, 26.48], [0.04, -7.57, 26.47], [2.14, -8.62, 28.42], [-2.16, -8.84, 28.28], [0.1, -9.86, 30.12], [2.16, -6.03, 29.99], [-1.44, -8.5, 32.19], [-0.1, -5.08, 7.29], [-2.11, -6.23, 8.79], [-0.09, -2.56, 8.67], [2.16, -3.78, 10.61], [-2.23, -3.79, 10.47], [0.05, -4.98, 12.36], [-4.4, -5.05, 12.29], [-2.17, -6.27, 14.1], [0.0, -2.51, 14.1], [2.17, -3.76, 15.88], [-2.17, -3.76, 15.88], [0.0, -5.02, 17.65], [-4.35, -5.02, 17.65], [-2.17, -6.27, 19.43], [0.0, -2.51, 19.43], [2.17, -3.76, 21.2], [-2.17, -3.76, 21.2], [0.0, -5.02, 22.97], [-4.35, -5.02, 22.97], [-2.17, -6.27, 24.75], [0.0, -2.51, 24.75], [2.15, -3.76, 26.51], [-2.21, -3.76, 26.52], [-0.06, -5.19, 28.3], [-4.39, -5.04, 28.31], [-2.22, -6.41, 30.15], [-0.01, -2.75, 29.94], [-2.51, -4.17, 32.02], [-2.28, -1.32, 7.29], [2.24, -13.75, 8.79], [4.26, -10.09, 8.67], [-0.01, -0.01, 10.61], [2.11, -11.32, 10.47], [4.4, -12.51, 12.36], [-0.05, -12.57, 12.29], [2.17, -13.8, 14.1], [4.35, -10.03, 14.1], [0.0, 0.0, 15.88], [2.17, -11.29, 15.88], [-2.17, -1.25, 17.65], [0.0, -12.54, 17.65], [2.17, -13.8, 19.43], [4.35, -10.03, 19.43], [0.0, 0.0, 21.2], [2.17, -11.29, 21.2], [-2.17, -1.25, 22.97], [0.0, -12.54, 22.97], [-4.35, -2.51, 24.75], [4.35, -10.03, 24.75], [0.01, -15.02, 26.56], [2.17, -11.29, 26.57], [4.18, -12.63, 28.23], [0.03, -12.57, 28.31], [2.14, -13.8, 30.04], [4.31, -10.08, 30.13], [2.24, -11.47, 31.92], [3.72, -11.96, 53.16], [2.38, -11.0, 52.44], [-1.6, -8.74, 52.33], [1.11, -12.51, 52.15], [-0.14, -8.84, 51.19], [-6.2, -3.8, 51.25], [4.71, -8.91, 50.41], [2.71, -11.09, 50.54], [2.09, -8.55, 49.73], [4.92, -11.54, 49.33], [3.66, -9.88, 49.26], [0.34, -8.18, 49.14], [0.25, -0.56, 49.17], [0.29, -11.88, 49.02], [0.88, -13.87, 48.79], [-0.29, -9.91, 48.65], [1.73, -11.6, 47.78], [-1.12, -12.26, 47.78], [-0.15, -0.55, 47.06], [1.0, -8.23, 47.15], [3.88, -11.34, 46.11], [3.39, -8.75, 46.15], [2.01, -7.23, 45.89], [2.03, -11.05, 45.76], [-1.29, -12.82, 45.77], [-1.25, -9.11, 45.61], [-0.66, -11.09, 45.34], [1.41, -12.78, 45.32], [0.2, -8.78, 44.42], [-5.97, -3.81, 44.43], [4.69, -9.03, 43.73], [2.54, -11.04, 43.71], [2.25, -8.52, 42.74], [5.02, -11.57, 42.78], [3.64, -10.05, 42.52], [0.4, -8.22, 42.39], [-6.18, -4.35, 42.4], [0.38, -11.93, 42.23], [0.97, -13.91, 41.97], [-0.22, -9.96, 41.95], [1.83, -11.61, 41.04], [-1.09, -12.27, 41.06], [-0.2, -0.57, 40.36], [0.91, -8.22, 40.34], [3.88, -11.34, 39.37], [3.39, -8.75, 39.4], [2.01, -7.23, 39.15], [2.03, -11.05, 39.01], [-1.29, -12.82, 39.02], [-1.25, -9.11, 38.86], [-0.66, -11.09, 38.6], [1.41, -12.78, 38.58], [0.16, -8.74, 37.65], [-5.97, -3.91, 37.79], [4.55, -8.93, 37.03], [2.56, -11.05, 36.99], [2.16, -8.53, 35.82], [5.06, -11.48, 36.28], [3.65, -10.05, 35.79], [0.33, -8.17, 35.54], [-6.2, -4.24, 35.66], [0.41, -11.76, 35.59], [1.1, -13.8, 35.6], [-0.36, -9.89, 35.2], [1.74, -11.5, 34.34], [-1.05, -12.27, 34.43], [6.14, -11.28, 33.83], [0.66, -8.16, 33.49], [3.47, -9.31, 33.06], [2.3, -7.62, 32.42], [-1.27, -12.61, 32.43], [-2.1, -10.95, 32.06], [0.46, -6.31, 53.16], [-0.88, -5.36, 52.44], [-4.86, -3.09, 52.33], [-2.15, -6.87, 52.15], [-3.4, -3.19, 51.19], [-2.94, -9.44, 51.25], [1.45, -3.26, 50.41], [-0.55, -5.44, 50.54], [-1.17, -2.9, 49.73], [1.66, -5.89, 49.33], [0.4, -4.24, 49.26], [-2.92, -2.53, 49.14], [3.51, -6.21, 49.17], [-2.97, -6.24, 49.02], [-2.38, -8.22, 48.79], [-3.55, -4.27, 48.65], [-1.53, -5.96, 47.78], [-4.38, -6.62, 47.78], [3.1, -6.19, 47.06], [-2.26, -2.59, 47.15], [0.62, -5.7, 46.11], [0.13, -3.11, 46.15], [-1.25, -1.58, 45.89], [-1.23, -5.4, 45.76], [-4.55, -7.18, 45.77], [-4.51, -3.46, 45.61], [-3.92, -5.44, 45.34], [-1.85, -7.13, 45.32], [-3.05, -3.14, 44.42], [-2.72, -9.45, 44.43], [1.43, -3.39, 43.73], [-0.72, -5.4, 43.71], [-1.01, -2.87, 42.74], [1.76, -5.93, 42.78], [0.38, -4.4, 42.52], [-2.86, -2.58, 42.39], [-2.92, -10.0, 42.4], [-2.88, -6.29, 42.23], [-2.29, -8.27, 41.97], [-3.48, -4.31, 41.95], [-1.42, -5.96, 41.04], [-4.34, -6.63, 41.06], [3.06, -6.21, 40.36], [-2.34, -2.58, 40.34], [0.62, -5.7, 39.37], [0.13, -3.11, 39.4], [-1.25, -1.58, 39.15], [-1.23, -5.4, 39.01], [-4.55, -7.18, 39.02], [-4.51, -3.46, 38.86], [-3.92, -5.44, 38.6], [-1.85, -7.13, 38.58], [-3.17, -3.17, 37.49], [-2.67, -9.47, 37.65], [1.33, -3.29, 36.97], [-0.78, -5.34, 36.96], [-1.09, -2.82, 35.83], [1.72, -5.86, 36.21], [0.33, -4.36, 35.78], [-2.96, -2.51, 35.63], [3.49, -6.22, 35.65], [-2.9, -6.26, 35.16], [-2.41, -8.25, 35.15], [-3.35, -4.12, 34.76], [-1.77, -6.07, 33.71], [-4.47, -6.75, 34.23], [2.58, -6.23, 33.66], [-2.47, -1.49, 32.77], [-0.15, -2.75, 32.99], [-0.73, -1.01, 32.23], [1.6, -3.11, 32.14], [-4.67, -5.04, 32.11]], "largest_force_eV_per_A": 0.069}, "notes_on_the_results": {"warnings": ["PbSe's bare levels, and so the dipole, are those of its partly filled plane, and may be far from a real surface's. So may the line-up, where the crystals hardly bond.", "Spin–orbit coupling may close or invert PbSe's gap, so its edges may be out by a few tenths of an eV.", "The slab of TeO₂ carries a field, by which its levels are put 0.15 eV higher at the interface than in its middle. The values are less sure for that.", "TeO₂'s bare levels, and so the dipole, are those of its partly filled plane, and may be far from a real surface's. So may the line-up, where the crystals hardly bond.", "The joined cell has rearranged, moving an atom of Pb in PbSe by 1.8 Å and an atom of O in TeO₂ by 1.5 Å, and another search could end elsewhere.", "The crystals have begun to react or mix, and the values include that. These atoms have lost at least half of their shortest bonds to their own crystal, and are bonded to the other: 1 O of TeO₂ (from Te to Pb).", "Alone, the slab of PbSe has rearranged, moving an atom of Pb by 4.3 Å. Its bare levels are that slab's, and the work is measured against it.", "The comparison with measurements had no search of the whole zone, and took every spin–orbit shift from r²SCAN, so it doesn't test how the edges of PbSe are found here."]}, "run_times": ["structure search with the learned potential PET-MAD and D3 (228 atoms): 1,388 s on 16 vCPUs (AMD EPYC).", "r²SCAN+rVV10 potentials and edges of a bulk crystal in our DFT code, 2 runs (2 to 12 atoms): 4 to 5 s each on 16 vCPUs (AMD EPYC).", "HSE06 band edges of a bulk crystal in our DFT code, 2 runs (2 to 12 atoms): 6 to 10 s each on 16 vCPUs (AMD EPYC).", "r²SCAN+rVV10 relaxation of a slab in our DFT code, 5 runs (84 to 228 atoms): 132 to 1,836 s each on 16 vCPUs (AMD EPYC).", "r²SCAN+rVV10 single point of a slab in our DFT code, 5 runs (84 to 228 atoms): 94 to 661 s each on 16 vCPUs (AMD EPYC).", "HSE06 band edges of PbSe, at listed points and over the zone, in our DFT code (2 atoms): 9 s on 16 vCPUs (Intel Xeon).", "HSE06 band edges of PbSe over the zone, without and with spin–orbit coupling, each started from r²SCAN, in our DFT code (2 atoms): 41 s on 16 vCPUs (Intel Xeon).", "HSE06 band edges of TeO₂, at listed points and over the zone, in our DFT code (12 atoms): 17 s on 16 vCPUs (AMD EPYC)."]}